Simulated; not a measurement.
{"formula": "TiMnAl6", "space_group": "P4/mmm", "property": "orbital make-up of the electronic states", "method": {"name": "r²SCAN, with Löwdin's projections of the states", "program": "our DFT code", "known_error": "In our tests on 61 crystals, our DFT code and VASP agreed within 0.05 eV on a centre and 1 point on a share nine times in ten, but another choice of orbitals often changes a share by 10 to 60% of itself, and typically moves a centre by 0.1 eV, or by 0.3 for an early metal's d and 0.7 for a metal's p."}, "notes": ["Our DFT code projects the states on free atoms' orbitals, made orthogonal by Löwdin's method, and our own script averages over energy, so counts and shares are approximate.", "A shell's centre is the mean energy of the middle 80% of its filled states, over all its element's atoms, and its marks are the means around their 10% and 90% points. Its count includes its share of the bonds, so a formally empty shell has one too.", "Energies are from the Fermi level, and states are counted down to −12 eV, or −17 for Ti 3d and Al 3p. A shell may have gaps between its marks, so its centre is a mean and needn't be a level. Weight in a distant band can pull a mark far out, and the centre too.", "Densities of states are of both spins, and are converged to about 5%, except beside narrow peaks and in dips. Those at the Fermi level are averaged over about 0.1 eV, so beside a steep edge they take in its tail.", "The rest of the states lies in shells that aren't named, such as most elements' outer s, or in no orbital, as between the atoms. Most metals' empty p shells aren't projected on, so their neighbours' counts and shares take in part of that weight.", "The remaining notes are on the crystal's structure and ground state.", "r²SCAN can give a metal moments that are too large, or that the real one lacks, and can choose the wrong order."], "structure": {"cell": {"a": 3.811, "c": 8.181}, "sites": [["Ti", "1a", 0, 0, 0], ["Mn", "1d", 0.5, 0.5, 0.5], ["Al", "1b", 0, 0, 0.5], ["Al", "1c", 0.5, 0.5, 0], ["Al", "4i", 0, 0.5, 0.2574]], "relaxed_in": "r²SCAN", "starting_structure": "a guess, made by putting other elements into another crystal's structure, and relaxing or resizing it with learned potentials"}, "values": {"filled_shells": {"Ti 3d": {"electrons_per_atom": 3.2, "centre_eV": -1.67, "lower_mark_eV": -4.5, "upper_mark_eV": -0.4}, "Mn 3d": {"electrons_per_atom": 5.9, "centre_eV": -2.3, "lower_mark_eV": -4.1, "upper_mark_eV": -0.7}, "Al 3p": {"electrons_per_atom": 2.2, "centre_eV": -4.1, "lower_mark_eV": -8.4, "upper_mark_eV": -1.1}}, "states_at_the_fermi_level_per_eV_per_atom": 0.27, "mean_states_per_eV_per_atom_in_ranges_from_the_fermi_level": {"−1.5 to 0 eV": 0.47, "−0.3 to 0 eV": 0.32, "0 to 0.3 eV": 0.21, "0 to 1.5 eV": 0.48}, "shares_at_the_fermi_level_percent": {"Ti 3d": 38, "Mn 3d": 30, "Al 3p": 24, "the rest": 9}, "states_at_the_fermi_level_per_eV_per_atom_of_its_element": {"Ti 3d": 0.83, "Mn 3d": 0.65, "Al 3p": 0.086}}, "ground_state": {"method": "r²SCAN", "program": "our DFT code", "energy_above_hull_meV_per_atom": 0, "magnetic_order": "antiferromagnetic"}, "notes_on_the_results": {"notes": ["Within 1.5 eV of the Fermi level the density of states, per eV and atom and averaged over about 0.1 eV, is highest (0.87) at +1.40 eV. Within 1.5 eV of the Fermi level it is lowest (0.17) at +0.25 eV."]}, "run_times": {"this_property": ["Our DFT code, r²SCAN single point with density of states (16 atoms, 243 k-points, 1,156-point k-mesh for the density of states, spin-polarised): 21 s on 16 vCPUs (AMD EPYC)."]}}